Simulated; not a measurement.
{"formula": "WSb2O6", "space_group": "Aea2", "property": "orbital make-up of the electronic states", "method": {"name": "r²SCAN, with Löwdin's projections of the states", "program": "our DFT code", "known_error": "In our tests on 61 crystals, our DFT code and VASP agreed within 0.05 eV on a centre and 1 point on a share nine times in ten, but another choice of orbitals often changes a share by 10 to 60% of itself, and typically moves a centre by 0.1 eV, or by 0.3 for an early metal's d and 0.7 for a metal's p."}, "notes": ["Our DFT code projects the states on free atoms' orbitals, made orthogonal by Löwdin's method, and our own script averages over energy, so counts and shares are approximate.", "A shell's centre is the mean energy of the middle 80% of its filled states, over all its element's atoms, and its marks are the means around their 10% and 90% points. Its count includes its share of the bonds, so a formally empty shell has one too.", "What a shell has below the lowest energy that is counted, as in the 2s bands of N, O and F, is left out, so its count can be short.", "Energies are from the valence-band top, and states are counted down to −12 eV, or −17 for Sb 5s. A shell may have gaps between its marks, so its centre is a mean and needn't be a level. Weight in a distant band can pull a mark far out, and the centre too.", "The shares of the highest filled and the lowest empty state are means over any states that are degenerate with them. Those within 0.3 eV can differ, since a flatter band nearby can outweigh that state.", "The rest of the states lies in shells that aren't named, such as most elements' outer s, or in no orbital, as between the atoms. Most metals' empty p shells aren't projected on, so their neighbours' counts and shares take in part of that weight.", "These states are calculated without spin–orbit coupling, which would split Sb 5p and W 5d.", "The remaining notes are on the crystal's structure and ground state.", "The gap in r²SCAN is typically 20 to 30% too narrow, by our tests."], "caution": "The crystal's structure or ground state is in some doubt; see the notes after the results.", "structure": {"cell": {"a": 5.105, "b": 18.232, "c": 5.513}, "sites": [["W", "4a", 0, 0, 0], ["Sb", "8b", 0.0586, 0.1672, 0.466], ["O", "8b", 0.1439, 0.0938, 0.0595], ["O", "8b", 0.1773, 0.2197, 0.7678], ["O", "8b", 0.2471, 0.4708, 0.2899]], "relaxed_in": "r²SCAN", "starting_structure": "a guess, made by putting other elements into another crystal's structure, and relaxing or resizing it with learned potentials"}, "values": {"filled_shells": {"W 5d": {"electrons_per_atom": 3.1, "centre_eV": -5.11, "lower_mark_eV": -7.0, "upper_mark_eV": -2.8}, "Sb 5s": {"electrons_per_atom": 1.6, "centre_eV": -5.78, "lower_mark_eV": -9.1, "upper_mark_eV": -0.4}, "Sb 5p": {"electrons_per_atom": 1.5, "centre_eV": -3.43, "lower_mark_eV": -5.9, "upper_mark_eV": -0.5}, "O 2p": {"electrons_per_atom": 4.9, "centre_eV": -3.27, "lower_mark_eV": -6.5, "upper_mark_eV": -1.1}}, "shares_within_0.3_eV_of_the_valence_band_top_percent": {"O 2p": 56, "Sb 5s": 21, "Sb 5p": 19, "W 5d": 2, "the rest": 2}, "shares_within_0.3_eV_of_the_conduction_band_bottom_percent": {"W 5d": 70, "O 2p": 24, "Sb 5p": 2, "the rest": 3}, "shares_of_the_highest_filled_state_percent": {"O 2p": 55, "Sb 5s": 23, "Sb 5p": 18, "W 5d": 2, "the rest": 2}, "shares_of_the_lowest_empty_state_percent": {"W 5d": 71, "O 2p": 25, "Sb 5p": 2, "the rest": 2}}, "ground_state": {"method": "r²SCAN", "program": "our DFT code", "energy_above_hull_meV_per_atom": 23, "magnetic_order": "none"}, "notes_on_the_results": {"notes": ["The remaining notes are on the crystal's structure and ground state.", "The crystal lies 23 meV per atom above another structure of this formula, in space group P-1."]}, "run_times": {"this_property": ["Our DFT code, r²SCAN single point with density of states (18 atoms, 5×5×5 k-mesh, 11×11×11 k-mesh for the density of states): 52 s on 16 vCPUs (AMD EPYC)."]}}